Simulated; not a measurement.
{"film": "amorphous In–Si oxide (In:Si = 5:1)", "defect": "an oxygen vacancy", "series": "Oxygen vacancies in amorphous In–Si oxide (In:Si = 5:1), from site to site", "method": "Plane-wave PAW DFT in our DFT code, at the one k-point (¼, ¼, ¼) and at the film's own fixed lattice. r²SCAN found the structures, with the middle of a smooth cutoff at 330 eV in the searches and then at 540 eV. HSE06, DD-PBE0 and HISS are single points at those structures, at 510 eV. DD-PBE0 has 1/ε∞ = 0.274 of exact exchange, by the film's calculated ε∞, and HISS is a double range-separated hybrid. An even number of electrons was relaxed without spin, and then tested for a lower magnetic state in r²SCAN, but in the hybrids only at saddles with a narrow gap. \"HSE06, relaxed\" is no single point, but has each structure converged again in HSE06. At each charge DFT relaxed starting structures about the site, and for a full shell that stayed there a learned potential proposed more. The lowest form at the site was taken, which needn't be the lowest in the cell. Where hops were searched, it then settled, step by step, into any lower minimum that it reaches with its electrons kept, either over less than 0.2 eV or, if that minimum is no hop away, by a way no higher than its lowest hop. Values are for the settled form unless they say otherwise. A vacancy lies at that O site of the perfect film which is left over when all O are matched to those by the least movement, so it can move while trapped electrons stay on some of the same metals. An ionised one often settles at another site, and its main level then includes that move. Annealing, which wasn't done, would let an ionised one find lower sites and the glass close up further about it, and so raise its levels. Where no other start held two electrons, some moved metals or an O by 1 to 3 Å to make room for them, and how fast such a form arises is unknown. A hop moves an O or H by over 1.5 Å to another site, or changes what an H is bonded to. It keeps any trapped electrons at every minimum and saddle on its way, and in r²SCAN has a barrier back of at least 0.15 eV. Its barrier is r²SCAN's highest saddle over the start, with no zero-point energy or correction for images. Where it has several, those within 0.1 eV of that one were tested too, and some lower ones, as where its prefactor is large. Its rate adds the waiting time over any of them that lengthens the wait by a quarter or more in some method. An untested one may still be the slowest. A rate is along that one way, and counts no time in any minimum but the start. A hop's end may fall further. A single hop may be undone, so these aren't the activation energies of diffusion. Climbing-image nudged elastic bands (NEBs) ran towards the likeliest neighbouring minima. A saddle was sought at each hump, and any that converged was relaxed down both sides, until saddles, or NEBs with no hump, joined the two ends, or a few rounds had run. The lowest hops found are given, with each sort of end in turn. Rates are from harmonic transition-state theory with quantum modes and no thermal expansion, times Skodje and Truhlar's tunnelling factor for a parabolic barrier. A prefactor is one saddle's rate divided by exp(−barrier/kT), so it includes the zero-point energy, which the barrier leaves out. Every method's rate has r²SCAN's prefactor, in which any other mode within 15 cm⁻¹ of zero counts as 15. The modes are the whole cell's, at the lower cutoff. Structures and charges are r²SCAN's. A metal counts as bonded to O and to H within 2.65 and 2.45 Å for In and 2.15 and 1.95 Å for Si. A bond to O is broken or made if it passes that by 0.15 Å on both sides. Coordinates are in Å from the O, the vacant site, the H or the middle of two H.", "film's_making": "The film is modelled by 6 cubic and periodic cells of 155 atoms, with no surface and no hydrogen of their own. They're fully oxidised (In at +3, Si at +4), so no cation dopes them, and they have no carriers. A learned potential cooled each from a melt, at 30 K/ps from 1,900 to 700 K, at no pressure. Its cations began mixed at random, and cells so small can't show whether they would separate. r²SCAN relaxed the cells to zero pressure, though a cube keeps a shear stress, mostly of 1 to 2 GPa, and aged them: it put a vacancy (neutral, and +2) or a proton at each O, or a hydride beside each metal atom, relaxed, undid that and relaxed again, and kept forms that were over 0.04 eV lower with no O–O or metal–metal bond. A wider search can still find lower ones. A sputtered or ALD film isn't made so, and its structure may differ.", "known_errors": "A random sample of defects was repeated, across some tens of amorphous oxides of In or Sn with various other cations. At the same structures, 55 r²SCAN barriers differed in VASP by 0.04 eV (root mean square; 5% of their mean). Against the RPA at the same structures, 227 barriers differed by 14% of their mean in r²SCAN, 8% in HSE06, 7% in DD-PBE0 and 18% in HISS (root mean squares). On average r²SCAN's were 7% lower, and HISS's 7% higher. The following tests are of the same methods in amorphous In–Ga–Zn oxides, and not in this film. At 34 sites r²SCAN's search was repeated with twice the effort and another seed. Of their 50 lowest barriers, 37 stayed within 0.05 eV. The rest moved by a median of 24%, and three several-fold, mostly as the defect began in another form. At the full cutoff and with opposite finite differences, 12 hops' r²SCAN prefactors moved by 0.08 of a decade (root mean square; 20%), but the harmonic approximation itself wasn't tested. Converged again in cells eight times as large, in r²SCAN at the lower cutoff, 61 barriers moved by 0.10 eV (root mean square; 12% of their mean), and most where the defect rearranges the film widely. Nine more had saddles whose filled level lay over r²SCAN's conduction edge or within 0.3 eV of it, and at least four of those ionised. Even with their electrons kept at the defect, the nine fell by 25% on average (17% in HSE06 at those structures), and two by over 75%. ", "lab_check": "Nothing that this method gives for defects in this film has been checked against measurements. Against six measured amorphous oxides with Sn or Mg, HSE06's gaps were on average 31% too narrow, and HISS's and DD-PBE0's 12 and 15% off (root mean squares). What follows is of the same method in oxides of In, Ga and Zn alone. We found no measured barrier or rate that is known to be this defect's, so these values are unchecked. Models of films' anneals and transistors' drift that were built on like calculations have missed their tests against measurements.", "cell": {"atoms": "In50 Si10 O95", "side_Å": 12.71, "film's_density_g/cm³": 6.14}, "site": "cell 2, site 64 (In4), an O that was chosen at random, apart from its cell's others", "charges": [{"charge": "+2", "start": {"vacant_O_site_in_the_perfect_film,_which_isn't_the_chosen_one": {"its_metals_(and_how_many_O_each_has)": "In at 2.11 Å (6 O), In at 2.17 Å (6 O), In at 2.18 Å (6 O), In at 2.22 Å (6 O)", "Bader_charge_e": -1.29, "electron's_potential_energy_over_the_mean_at_O_eV": 0.56}}, "search": "12 relaxations at neighbouring places, 23 NEBs and 20 saddles", "hops": [{"hop": "the vacancy moves", "saddles_on_the_way": 2, "film's_change": {"furthest_move": "O by 2.43 Å", "move_over_0.5_Å": "9 O and 2 In", "bonds_broken": "6 In–O", "bonds_made": "9 In–O"}, "saddle": {"its_unstable_mode_moves_most": "O", "moving_O's_metals": "In at 1.96 Å (5 O), In at 1.97 Å (5 O)", "atoms_within_3.5_Å_of_the_moving_O_xyz": "O 0.00 0.00 0.00; In 0.84 1.73 -0.40; In 0.77 -1.72 0.55; O -2.26 1.30 0.38; O -0.86 2.43 -1.57; Si -2.24 1.62 -1.23; O -0.20 -1.84 2.42; O -0.62 1.89 2.35; O 2.46 -1.80 -0.64; O -2.30 0.35 -2.20; In -0.85 0.00 3.15; O 2.86 1.42 0.84; O 2.24 1.42 -2.00; Si -1.92 2.42 1.53", "imaginary_wavenumber_cm⁻¹": 93}, "end": {"metals_about_the_emptied_site": "In3"}, "end_over_the_start_eV": {"r²SCAN": 0.09, "HSE06": 0.22, "DD-PBE0": 0.21, "HISS": 0.23, "HSE06, relaxed": 0.18}, "barrier_eV": {"r²SCAN": 0.71, "HSE06": 0.74, "DD-PBE0": 0.74, "HISS": 0.77, "HSE06, relaxed": 0.72}, "barrier's_range_across_methods": {"eV": 0.06, "percent_of_their_mean": 8}, "zero-point_change_eV": -0.02, "other_saddles_that_slow_it": [{"over_r²SCAN's_highest_eV": {"r²SCAN": -0.12, "HSE06": -0.09, "DD-PBE0": -0.09, "HISS": -0.04}, "imaginary_wavenumber_cm⁻¹": 70, "zero-point_change_eV": -0.03, "prefactor_THz": {"100 °C": 34.0, "250 °C": 32.0, "400 °C": 31.0}}], "rates": {"100 °C": {"prefactor_THz": 100.0, "log10_of_the_rate_per_second": {"r²SCAN": 4.4, "HSE06": 4.0, "DD-PBE0": 3.9, "HISS": 3.3, "HSE06, relaxed": 4.2}, "range_in_decades": 1.1}, "250 °C": {"prefactor_THz": 110.0, "log10_of_the_rate_per_second": {"r²SCAN": 7.1, "HSE06": 6.8, "DD-PBE0": 6.7, "HISS": 6.2, "HSE06, relaxed": 6.9}, "range_in_decades": 0.9}, "400 °C": {"prefactor_THz": 110.0, "log10_of_the_rate_per_second": {"r²SCAN": 8.6, "HSE06": 8.3, "DD-PBE0": 8.2, "HISS": 7.8, "HSE06, relaxed": 8.4}, "range_in_decades": 0.8}}, "notes": ["Its rates count the other saddle given too, while the barrier and the prefactor beside them are those of r²SCAN's highest alone. A height over it is from single points at both saddles, as the search left them, with spin tested only at a narrow gap. Relaxed HSE06 takes HSE06's."]}, {"hop": "the vacancy moves", "saddles_on_the_way": 1, "film's_change": {"furthest_move": "O by 2.19 Å", "move_over_0.5_Å": "14 O, 4 In and 1 Si", "bonds_broken": "13 In–O", "bonds_made": "9 In–O"}, "saddle": {"its_unstable_mode_moves_most": "O", "moving_O's_metals": "In at 1.97 Å (5 O), In at 1.97 Å (5 O)", "atoms_within_3.5_Å_of_the_moving_O_xyz": "O 0.00 0.00 0.00; In 0.82 -1.01 -1.48; In -0.93 0.80 1.54; In 2.25 1.12 0.85; O 2.39 -1.16 0.18; O 1.17 0.37 2.43; O -1.73 1.99 -1.40; O -0.79 2.79 0.91; O 0.34 0.28 -3.04; In 1.59 -1.70 2.03; O -2.95 0.01 1.29; O 2.54 1.76 -1.11; In -0.78 -3.17 0.46; O -0.04 -2.95 -1.59; In 0.79 2.24 -2.39; O -1.38 -2.13 2.22", "imaginary_wavenumber_cm⁻¹": 179}, "end": {"metals_about_the_emptied_site": "In4"}, "end_over_the_start_eV": {"r²SCAN": 0.04, "HSE06": 0.0, "DD-PBE0": -0.02, "HISS": -0.14, "HSE06, relaxed": 0.01}, "barrier_eV": {"r²SCAN": 1.28, "HSE06": 1.25, "DD-PBE0": 1.24, "HISS": 1.17}, "barrier's_range_across_methods": {"eV": 0.11, "percent_of_their_mean": 9}, "zero-point_change_eV": -0.01, "rates": {"100 °C": {"prefactor_THz": 310.0, "log10_of_the_rate_per_second": {"r²SCAN": -2.8, "HSE06": -2.5, "DD-PBE0": -2.3, "HISS": -1.3}, "range_in_decades": 1.5}, "250 °C": {"prefactor_THz": 360.0, "log10_of_the_rate_per_second": {"r²SCAN": 2.2, "HSE06": 2.5, "DD-PBE0": 2.6, "HISS": 3.3}, "range_in_decades": 1.1}, "400 °C": {"prefactor_THz": 380.0, "log10_of_the_rate_per_second": {"r²SCAN": 5.0, "HSE06": 5.2, "DD-PBE0": 5.3, "HISS": 5.8}, "range_in_decades": 0.8}}, "notes": ["At the saddle, relaxing in HSE06 led to another structure, with a move of 0.6 Å, so that has no value."]}, {"hop": "the vacancy moves", "saddles_on_the_way": 2, "film's_change": {"furthest_move": "O by 2.43 Å", "move_over_0.5_Å": "2 O", "bonds_broken": "3 In–O", "bonds_made": "3 In–O"}, "saddle": {"its_unstable_mode_moves_most": "O", "moving_O's_metals": "In at 2.05 Å (5 O), In at 2.10 Å (5 O)", "atoms_within_3.5_Å_of_the_moving_O_xyz": "O 0.00 0.00 0.00; In 0.53 1.52 1.28; In -1.63 -1.03 -0.84; O -0.14 -1.22 -2.42; O -1.65 -1.97 1.04; O 2.41 -0.60 -1.29; In -0.14 -1.54 2.37; In 2.63 -0.91 0.82; In 0.50 0.87 -2.76; O -0.13 0.43 3.05; In 1.28 -2.47 -1.41; O 1.57 2.73 -0.09; O 2.60 0.98 1.82", "imaginary_wavenumber_cm⁻¹": 157}, "end": {"metals_about_the_emptied_site": "In3"}, "end_over_the_start_eV": {"r²SCAN": 1.09, "HSE06": 1.19, "DD-PBE0": 1.21, "HISS": 1.29, "HSE06, relaxed": 1.16}, "barrier_eV": {"r²SCAN": 1.42, "HSE06": 1.54, "DD-PBE0": 1.56, "HISS": 1.7, "HSE06, relaxed": 1.54}, "barrier's_range_across_methods": {"eV": 0.28, "percent_of_their_mean": 18}, "zero-point_change_eV": -0.03, "rates": {"100 °C": {"prefactor_THz": 21.0, "log10_of_the_rate_per_second": {"r²SCAN": -5.9, "HSE06": -7.4, "DD-PBE0": -7.8, "HISS": -9.7, "HSE06, relaxed": -7.4}, "range_in_decades": 3.8}, "250 °C": {"prefactor_THz": 19.0, "log10_of_the_rate_per_second": {"r²SCAN": -0.4, "HSE06": -1.5, "DD-PBE0": -1.8, "HISS": -3.1, "HSE06, relaxed": -1.5}, "range_in_decades": 2.7}, "400 °C": {"prefactor_THz": 18.0, "log10_of_the_rate_per_second": {"r²SCAN": 2.6, "HSE06": 1.8, "DD-PBE0": 1.6, "HISS": 0.5, "HSE06, relaxed": 1.7}, "range_in_decades": 2.1}}}]}, {"charge": "0", "start": {"vacant_O_site_in_the_perfect_film": {"its_metals_(and_how_many_O_each_has)": "In at 2.18 Å (6 O), In at 2.20 Å (4 O), In at 2.20 Å (6 O), In at 2.26 Å (6 O)", "Bader_charge_e": -1.26, "electron's_potential_energy_over_the_mean_at_O_eV": -0.2}, "trapped_electrons": {"of_the_highest_filled_level": "In with 3 O has 24% (and gains 0.67 e), In with 5 O has 8% (and gains 0.23 e)", "closest_of_those_metals": "In–In at 3.26 Å, against 3.43 in the perfect film"}}, "search": "14 relaxations at neighbouring places, 11 NEBs and 10 saddles", "ionising": "It can give electrons to the conduction band. In r²SCAN the lowest such way found has its top 0.00 eV over the start. That is only an upper bound, and has no rate, since the band lies well over its true edge at this k-point.", "hops": "None with a converged saddle and its electrons trapped all the way was found within about 3.5 eV, which doesn't show that there is none.", "notes": ["The search went on past any minimum in which its electrons stayed on the same two metals, or in the same lone pair of a Sn, Sb or Ge, and counted that as its own site."]}], "note_on_the_runs": "A run of rough relaxations has up to four, with the time of all and the steps of the longest.", "run_times": ["rough r²SCAN relaxations of a search, in our DFT code, 7 runs (154 atoms): 189 to 834 s each on 4 vCPUs (AMD EPYC, Intel Xeon).", "rough r²SCAN bands, with their saddles and descents, in our DFT code, 34 runs (154 atoms): 214 to 4,687 s each on 4 vCPUs (AMD EPYC, Intel Xeon).", "r²SCAN saddle search and single point, in our DFT code, 4 runs (154 atoms): 200 to 1,580 s each on 8 vCPUs (AMD EPYC, Intel Xeon).", "single points in HSE06, DD-PBE0, HISS, with the search for lower states, in our DFT code, 5 runs (154 atoms): 694 to 2,366 s each on 16 vCPUs (AMD EPYC, Intel Xeon).", "HSE06 saddle search and single point, in our DFT code, 3 runs (154 atoms): 1,795 to 1,837 s each on 16 vCPUs (AMD EPYC, Intel Xeon).", "r²SCAN relaxation and single point, in our DFT code, 4 runs (154 atoms): 148 to 609 s each on 8 vCPUs (AMD EPYC, Intel Xeon).", "single points in HSE06, DD-PBE0, HISS, with the search for lower states, in our DFT code (154 atoms): 35 s on one H100.", "HSE06 relaxation and single point, in our DFT code (154 atoms): 26 s on one H100.", "the whole cell's rough r²SCAN force constants, by finite differences, in our DFT code, 5 runs (154 atoms): 132 to 201 s each on one H100.", "HSE06 relaxation and single point, in our DFT code, 2 runs (154 atoms): 435 to 897 s each on 16 vCPUs (AMD EPYC).", "single points in r²SCAN, HSE06, DD-PBE0, HISS, with the search for lower states, in our DFT code, 2 runs (154 atoms): 37 to 45 s each on one H100."]}